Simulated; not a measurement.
{"property": "local vibrational modes of a defect", "host": "zircon, ZrSiO₄", "formula": "ZrSiO4", "defect": "N on a site of O paired with P on a site of Si", "symbol": "N_O–P_Si", "charge": "0", "space_group_of_the_host": "I4_1/amd", "series": ["Local modes of N on a site of O paired with another defect, in zircon, ZrSiO₄", "Local modes of N_O–P_Si in zircon, ZrSiO₄, by charge", "Local modes of N_O–P_Si(0) across hosts"], "method": "Every value is calculated by DFT, and not measured, in the plane-wave PAW program VASP 6.6.1, and is in the meta-GGA r²SCAN unless it's under another method's name. The cell has 96 sites, on the lattice of r²SCAN in our DFT code, with one mean-value k-point, a cutoff of 500 eV and the PAW files N_GW_new, O_GW_new, P_GW, Si and Zr_sv_GW. Each run began with a rough one in PBEsol. The form and spin that it starts from were the lowest at this charge in HSE06, in a search of many sites, shapes and spins in our DFT code, on an earlier build, in which this charge is stable for some Fermi levels. That leaves out states whose carrier spreads into the host's bands. Such a search misses a lower form in about 4% of cases. r²SCAN relaxed that start, and moved each light atom (P#2 and N#1) by ±0.02 Å along three axes. The other force constants began as the perfect supercell's in r²SCAN, with guessed springs for new bonds. Those that a local mode needs were then calculated, by further moves along it, until at least 95% of it lay along calculated moves. That analysis is by our own code. To compare methods, the screened hybrid HSE06 and the GGAs PBEsol and RPBE were each set to relax the defect in that cell, and to move it there along the highest of those modes, up to three (only the highest of a degenerate set), allowing for a small change in their shape. All keep that one lattice. Each method's own would change its values. There is no dispersion term, spin–orbit coupling, temperature or zero-point expansion of the lattice.", "lab_check": "For modes of heavier atoms, r²SCAN passed a check against 45 measured lines in semiconductors, with none in an oxide. It found no mode for one. Its harmonic values of the rest were 2.0% off on average and 9% at worst, and its changes between defects in one host were 8% off, with the right sign in 269 of the 270 that were over 3%. HSE06 was about 2% off, and PBEsol and RPBE 3 to 4% too low. Over both H and heavier atoms, 45 isotope shifts were 4.6% off. Most of the measured lines were read in abstracts, reviews and tables, and no mode in a gap of the host's bands was among them.", "known_error": "In 95 defects in oxides, nitrides and other crystals with wide gaps, a cell of about twice this size changed local modes by 0.5% on average and 2.6% at most, but for one that relaxed otherwise. A 2×2×2 k-mesh changed those of about 120 defects by 0.2% on average and 3% at most. Harder PAW files at 950 eV changed 115 defects' modes by 0.5% on average and 7% at most. Moving every atom changed three defects' by at most 0.2%. A mode near a band's edge can count as local in one cell and not in another, and one can be missed if it's weakly localised, above all in a gap, or if it lies mostly on a displaced neighbour. Under 1,000 cm⁻¹ HSE06's values, which come from its forces, are now and then rough. ", "definitions": "A local mode here lies outside the perfect crystal's phonon bands (over 1% above their top, or in a gap and 2.5% clear of them), and has at least 30% of its kinetic energy on the light atoms and their neighbours. The defect's other atoms may have modes of their own, which are given apart, and only where they were calculated and lie over 2% above the bands. The point group is that of the atoms within about 3 Å of the defect, to 0.05 Å. Modes that it makes degenerate are given as one, at their mean, since the cell's shape and its k-points can split them, and can lower the point group too. Wavenumbers are harmonic unless they're called anharmonic, and are for each element's commonest isotope. Whether a mode shows in infrared absorption or Raman scattering isn't calculated. A light atom's force constants and own wavenumbers are with every other atom held, along its three principal axes, and aren't lines of a spectrum. Its quartiles are those of the wavenumbers among which its kinetic energy along that axis is shared once all atoms move. Inside the host's bands these are rough, since they rest mostly on the perfect crystal's force constants, and are no sharp lines. A small v is a vacancy.", "structure_in_r²SCAN": {"shape": "One N lies on a 3-fold site of O, with 1 P at 1.56 Å, 2 Zr at 2.11 to 2.22 Å and 4 O at 2.43 to 2.68 Å. One P lies on a 4-fold site of Si, with 1 N at 1.56 Å and 3 O at 1.56 to 1.57 Å. Those two atoms are 1.56 Å apart.", "point_group": "Cs", "atoms_Å": {"N#1": "0.000 0.000 0.000", "P#2": "0.000 1.165 1.035", "O#3": "0.000 2.424 0.108", "O#4": "-1.172 1.226 2.079", "O#5": "1.173 1.227 2.079", "Zr#6": "0.000 -2.070 -0.434", "Zr#7": "-0.001 1.156 -1.899", "O#8": "0.000 -0.904 -2.385"}, "largest_force_left_eV/Å": 0.008}, "electrons_in_r²SCAN": {"net_spin_μB": 0, "least_gap_within_one_spin_at_the_k_point_eV": 4.45, "energies_of_other_net_spins_above_it_unrelaxed_eV": {"2 μB": 4.72}}, "top_of_the_host's_phonon_bands_in_r²SCAN": "1104 cm⁻¹, from the force constants of a perfect cell of 180 sites. Those lack the long-range field of the longest longitudinal optical waves, which may lie higher, or in a gap. Without that field a gap among the optical bands can also close, and a mode in it then isn't listed.", "local_modes": [{"r²SCAN_wavenumber_cm⁻¹": 1182, "degeneracy": 1, "lies": "7% above the host's phonon bands", "motion": "It mainly stretches P#2–N#1.", "shares_of_its_kinetic_energy": {"N#1": 0.65, "P#2": 0.22}, "moves_for_a_longest_of_1": {"N#1": "0.00 -0.82 -0.58", "P#2": "0.00 0.25 0.30", "O#3": "0.00 0.13 -0.07", "O#4": "0.05 -0.01 -0.04", "O#5": "-0.05 -0.01 -0.04", "O#8": "0.00 0.07 0.10"}, "changes_of_bonds_with_those_moves": {"N#1–P#2": 1.38, "P#2–O#3": 0.13, "P#2–O#4": -0.28, "P#2–O#5": -0.28, "N#1–Zr#6": -0.93, "N#1–O#3": 0.97, "N#1–O#8": -0.95}, "direction_of_N#1's_move": "55° from the c axis", "isotopes_in_r²SCAN": [{"change": "¹⁵N in place of ¹⁴N at N#1", "wavenumber_cm⁻¹": 1157, "shift_cm⁻¹": -24.6}], "by_method_cm⁻¹": {"r²SCAN": 1182, "HSE06": 1186, "PBEsol": 1159, "RPBE": 1167}, "methods'_range_as_%_of_their_mean": 2.4}, {"r²SCAN_wavenumber_cm⁻¹": 698, "degeneracy": 1, "lies": "in the gap between the host's phonon bands, from 676 to 869 cm⁻¹, but so near them that the longest longitudinal optical waves, which the cell lacks, may reach it", "shares_of_its_kinetic_energy": {"P#2": 0.24, "N#1": 0.23, "O#5": 0.1, "O#4": 0.1, "O#3": 0.08}, "moves_for_a_longest_of_1": {"N#1": "0.00 -0.81 0.59", "P#2": "0.00 -0.02 -0.69", "O#3": "0.00 0.48 0.27", "O#4": "0.59 -0.01 0.19", "O#5": "-0.59 -0.01 0.19", "Zr#6": "0.00 0.05 0.00", "O#8": "0.00 -0.07 0.15"}, "changes_of_bonds_with_those_moves": {"N#1–P#2": -0.25, "P#2–O#3": -0.17, "P#2–O#4": 0.14, "P#2–O#5": 0.14, "N#1–Zr#6": -0.72, "N#1–Zr#7": 0.92, "N#1–O#3": 1.27, "N#1–O#8": 0.15}, "direction_of_P#2's_move": "1° from the c axis", "isotopes_in_r²SCAN": [{"change": "¹⁵N in place of ¹⁴N at N#1", "wavenumber_cm⁻¹": 693, "shift_cm⁻¹": -5.0}], "by_method_cm⁻¹": {"r²SCAN": 698, "HSE06": 704, "PBEsol": 674, "RPBE": 680}, "methods'_range_as_%_of_their_mean": 4.3}], "light_atoms_in_r²SCAN": [{"atom": "P#2", "neighbours_Å": {"N#1": 1.558, "O#3": 1.564, "O#4": 1.571, "O#5": 1.571}, "principal_axes": [{"axis": "0.00 0.36 0.93", "force_constant_eV/Å²": 69.2, "own_wavenumber_cm⁻¹": 779, "quartiles_cm⁻¹": [390, 700, 980]}, {"axis": "0.00 0.93 -0.36", "force_constant_eV/Å²": 52.8, "own_wavenumber_cm⁻¹": 681, "quartiles_cm⁻¹": [370, 530, 960]}, {"axis": "1.00 0.00 0.00", "force_constant_eV/Å²": 45.9, "own_wavenumber_cm⁻¹": 635, "quartiles_cm⁻¹": [330, 540, 900]}]}, {"atom": "N#1", "neighbours_Å": {"P#2": 1.558, "Zr#6": 2.115, "Zr#7": 2.224, "O#3": 2.427, "O#8": 2.551}, "principal_axes": [{"axis": "0.00 0.83 0.56", "force_constant_eV/Å²": 56.4, "own_wavenumber_cm⁻¹": 1047, "quartiles_cm⁻¹": [980, 1180, 1180]}, {"axis": "0.00 0.56 -0.83", "force_constant_eV/Å²": 15.9, "own_wavenumber_cm⁻¹": 556, "quartiles_cm⁻¹": [390, 590, 640]}, {"axis": "1.00 0.00 0.00", "force_constant_eV/Å²": 7.16, "own_wavenumber_cm⁻¹": 373, "quartiles_cm⁻¹": [250, 320, 410]}]}], "bonds_by_method_Å": {"N#1–P#2": {"r²SCAN": 1.558, "HSE06": 1.56, "PBEsol": 1.567, "RPBE": 1.566}}, "host_crystal": {"primitive_cell_Å": ["3.3114 3.3114 2.9940", "-3.3114 -3.3114 2.9940", "3.3114 -3.3114 -2.9940"], "supercell_matrices": {"96 sites": [[2, 0, 0], [0, 2, 0], [0, 0, 2]]}}, "run_times": ["r²SCAN relaxation, force constants and local modes, in VASP, in the small cell (96 atoms): 3,345 s on 16 vCPUs (AMD EPYC).", "HSE06 relaxation and displacements, in VASP, in the small cell (96 atoms): 3,181 s on 32 vCPUs (AMD EPYC).", "PBEsol relaxation and displacements, in VASP, in the small cell (96 atoms): 553 s on 16 vCPUs (Intel Xeon).", "RPBE relaxation and displacements, in VASP, in the small cell (96 atoms): 706 s on 16 vCPUs (AMD EPYC).", "r²SCAN single point at another spin, in VASP, in the small cell (96 atoms): 590 s on 16 vCPUs (AMD EPYC)."]}